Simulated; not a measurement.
{"formula": "Au8Ga", "space_group": "I4/mmm", "property": "orbital make-up of the electronic states", "method": {"name": "r²SCAN, with Löwdin's projections of the states", "program": "our DFT code", "known_error": "In our tests on 61 crystals, our DFT code and VASP agreed within 0.05 eV on a centre and 1 point on a share nine times in ten, but another choice of orbitals often changes a share by 10 to 60% of itself, and typically moves a centre by 0.1 eV, or by 0.3 for an early metal's d and 0.7 for a metal's p."}, "notes": ["Our DFT code projects the states on free atoms' orbitals, made orthogonal by Löwdin's method, and our own script averages over energy, so counts and shares are approximate.", "A shell's centre is the mean energy of the middle 80% of its filled states, over all its element's atoms, and its marks are the means around their 10% and 90% points. Its count includes its share of the bonds, so a formally empty shell has one too.", "Energies are from the Fermi level, and states are counted down to −12 eV, or −17 for Ga 4s and Ga 4p. A shell may have gaps between its marks, so its centre is a mean and needn't be a level. Weight in a distant band can pull a mark far out, and the centre too.", "Densities of states are of both spins, and are converged to about 5%, except beside narrow peaks and in dips. Those at the Fermi level are averaged over about 0.1 eV, so beside a steep edge they take in its tail.", "These states are calculated without spin–orbit coupling, which would split Au 5d."], "caution": "Some of these results are doubtful; see the notes after them.", "structure": {"cell": {"a": 8.718, "c": 4.108}, "sites": [["Au", "8h", 0.3366, 0.3366, 0], ["Au", "8i", 0.3303, 0, 0], ["Ga", "2a", 0, 0, 0]], "relaxed_in": "r²SCAN", "starting_structure": "a guess, made by putting other elements into a known structure and scaling its cell"}, "values": {"filled_shells": {"Au 5d": {"electrons_per_atom": 9.7, "centre_eV": -4.51, "lower_mark_eV": -6.5, "upper_mark_eV": -2.5}, "Ga 4s": {"electrons_per_atom": 1.5, "centre_eV": -6.55, "lower_mark_eV": -9.6, "upper_mark_eV": -1.1}, "Ga 4p": {"electrons_per_atom": 2.4, "centre_eV": -4.47, "lower_mark_eV": -7.7, "upper_mark_eV": -0.5}}, "states_at_the_fermi_level_per_eV_per_atom": 0.3, "mean_states_per_eV_per_atom_in_ranges_from_the_fermi_level": {"−1.5 to 0 eV": 0.28, "−0.3 to 0 eV": 0.3, "0 to 0.3 eV": 0.3, "0 to 1.5 eV": 0.29}, "shares_at_the_fermi_level_percent": {"Au 5d": 29, "Ga 4p": 19, "Ga 4s": 5, "the rest": 47}, "states_at_the_fermi_level_per_eV_per_atom_of_its_element": {"Au 5d": 0.099, "Ga 4s": 0.14, "Ga 4p": 0.5}}, "ground_state": {"method": "r²SCAN", "program": "our DFT code", "energy_above_hull_meV_per_atom": 36, "magnetic_order": "none"}, "notes_on_the_results": {"notes": ["Within 1.5 eV of the Fermi level the density of states, per eV and atom and averaged over about 0.1 eV, is highest (0.34) at −0.45 eV. Within 1.5 eV of the Fermi level it is lowest (0.20) at −0.85 eV.", "The rest of the states lies in shells that aren't named, such as most elements' outer s, or in no orbital, as between the atoms. At the Fermi level it is so large that the named shells are a poor description. Most metals' empty p shells aren't projected on, so their neighbours' counts and shares take in part of that weight."]}, "run_times": {"this_property": ["Our DFT code, r²SCAN single point with density of states (9 atoms, 10×10×10 k-mesh, 18×18×18 k-mesh for the density of states): 66 s on 16 vCPUs (Intel Xeon)."]}}